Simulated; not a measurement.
{"series": "Selective deposition: LaCp₃ [tris(cyclopentadienyl)lanthanum] on a layer of aniline on each surface", "what_changes": "the surface", "about": "These values are gathered from the members' own records, and the series may have further members that aren't given here. A pair of members is compared in the methods that have both. The methods disagree on it if two put it in opposite orders, each by more than any stated margin, and it's otherwise too close to tell if one is within that margin. Signs are counted likewise. A percentage is null where the mean size is within the margin. Agreement between methods doesn't show that they're right.", "quantities": [{"quantity": "the whole precursor's adsorption energy on the full layer, in eV", "methods_and_checks": ["Plane-wave PAW DFT on slabs in the DFT code. Learned potentials proposed the structures, r²SCAN+rVV10 converged them, and any other method is a single point on those. Energies have no zero-point terms. Each member has the fastest of its searched reactions, by transition-state theory at 250 °C and 10 Pa, so the sort can change along the series. A product can fall back until its by-product leaves, or until a further step uses it up, which is assumed to take a second. An H atom that splits off an arriving molecule on a metal is assumed not to return. The layer is one packing in a small periodic cell, on an ideal slab, and a missing molecule repeats in every cell. A real layer has a range of gaps, and boundaries and dirt, and can spread aside to make room. A co-reactant can also change it, as by hydrolysing a silane's remaining ligands. So these numbers don't say whether a real film grows. No barrier in a layer has been checked against a measurement. Forty cases on layers were searched again, from another seed and with twice the effort. In r²SCAN+rVV10, 76 bound states moved by 0.06 eV on average (5% of the binding), and three were lower by 0.2 to 0.9 eV. 126 reactions' tops moved by 0.15 eV (13% of their mean distance from the gas's level): 12 were lower by 0.2 to 1.3 eV, and 14 higher by 0.2 to 1.0. So the fastest rate at 250 °C moved over a hundredfold on 17 of 75 faces. Both searches share their potentials and their rules for sites, and can miss the same path. These are calculated steps on ideal slabs, and no forecast of whether or where a film grows, even where the methods agree. A rule that we built on such steps called 22 of 50 published cases of selective deposition rightly (44%), where always saying “no selectivity” gets 25."], "members": [{"member": "amorphous HfO₂ with 6.7 OH per nm²", "r²SCAN+rVV10": -0.95, "rev-vdW-DF2": -0.76, "optB88-vdW": -1.13, "HSE06-D3(BJ)": -0.93, "ωB97M-V": -1.14}, {"member": "bare TiN(100)", "r²SCAN+rVV10": -0.82, "rev-vdW-DF2": -0.7, "optB88-vdW": -0.99}, {"member": "bare W(110)", "r²SCAN+rVV10": -1.23, "rev-vdW-DF2": -0.99, "optB88-vdW": -1.34}], "agreement": {"margin": 0.1, "all methods": {"on_each_member's_sign": {"agree": 3, "disagree": 0}, "on_each_pair's_order": {"agree": 2, "disagree": 0, "too_close_to_tell": 1}}, "rev-vdW-DF2 against r²SCAN+rVV10": {"on_each_member's_sign": {"agree": 3, "disagree": 0}, "on_each_pair's_order": {"agree": 2, "disagree": 0, "too_close_to_tell": 1}, "mean_difference": 0.183, "mean_absolute_difference_as_percent_of_the_mean_size": 18.3, "mean_absolute_difference_in_changes_between_members_as_percent_of_their_mean_size": 29.3}, "optB88-vdW against r²SCAN+rVV10": {"on_each_member's_sign": {"agree": 3, "disagree": 0}, "on_each_pair's_order": {"agree": 3, "disagree": 0}, "mean_difference": -0.153, "mean_absolute_difference_as_percent_of_the_mean_size": 15.3, "mean_absolute_difference_in_changes_between_members_as_percent_of_their_mean_size": 17.1}}}, {"quantity": "the energy of the fastest reaction's top on the full layer, from the reactants, in eV", "methods_and_checks": ["Plane-wave PAW DFT on slabs in the DFT code. Learned potentials proposed the structures, r²SCAN+rVV10 converged them, and any other method is a single point on those. Energies have no zero-point terms. Each member has the fastest of its searched reactions, by transition-state theory at 250 °C and 10 Pa, so the sort can change along the series. A product can fall back until its by-product leaves, or until a further step uses it up, which is assumed to take a second. An H atom that splits off an arriving molecule on a metal is assumed not to return. The layer is one packing in a small periodic cell, on an ideal slab, and a missing molecule repeats in every cell. A real layer has a range of gaps, and boundaries and dirt, and can spread aside to make room. A co-reactant can also change it, as by hydrolysing a silane's remaining ligands. So these numbers don't say whether a real film grows. No barrier in a layer has been checked against a measurement. Forty cases on layers were searched again, from another seed and with twice the effort. In r²SCAN+rVV10, 76 bound states moved by 0.06 eV on average (5% of the binding), and three were lower by 0.2 to 0.9 eV. 126 reactions' tops moved by 0.15 eV (13% of their mean distance from the gas's level): 12 were lower by 0.2 to 1.3 eV, and 14 higher by 0.2 to 1.0. So the fastest rate at 250 °C moved over a hundredfold on 17 of 75 faces. Both searches share their potentials and their rules for sites, and can miss the same path. These are calculated steps on ideal slabs, and no forecast of whether or where a film grows, even where the methods agree. A rule that we built on such steps called 22 of 50 published cases of selective deposition rightly (44%), where always saying “no selectivity” gets 25."], "members": [{"member": "amorphous HfO₂ with 6.7 OH per nm²", "note": "[C₆H₆N]* + LaCp₃ → C₅H₅* + [C₆H₆N]La(C₅H₅)₂, where the inhibitor's group is in square brackets. Its top is a constrained structure, and no saddle. ", "r²SCAN+rVV10": 1.37, "rev-vdW-DF2": 1.53, "optB88-vdW": 1.15, "HSE06-D3(BJ)": 1.47, "ωB97M-V": 1.26}, {"member": "bare TiN(100)", "note": "[C₆H₆N]* + LaCp₃ → C₅H₅* + [C₆H₆N]La(C₅H₅)₂, where the inhibitor's group is in square brackets. Its top is a constrained structure, and no saddle. ", "r²SCAN+rVV10": 2.3, "rev-vdW-DF2": 2.47, "optB88-vdW": 2.09}, {"member": "bare W(110)", "note": "LaCp₃ → C₁₅H₁₄La* + H*, by C–H scission. Somewhere on its path inhibitors have moved across the face, with no barrier calculated for that.", "r²SCAN+rVV10": 0.08, "rev-vdW-DF2": 0.32, "optB88-vdW": 0.25}], "agreement": {"margin": 0.1, "all methods": {"on_each_member's_sign": {"agree": 2, "disagree": 0, "too_close_to_tell": 1}, "on_each_pair's_order": {"agree": 3, "disagree": 0}}, "rev-vdW-DF2 against r²SCAN+rVV10": {"on_each_member's_sign": {"agree": 2, "disagree": 0, "too_close_to_tell": 1}, "on_each_pair's_order": {"agree": 3, "disagree": 0}, "mean_difference": 0.19, "mean_absolute_difference_as_percent_of_the_mean_size": 15.2, "mean_absolute_difference_in_changes_between_members_as_percent_of_their_mean_size": 3.6}, "optB88-vdW against r²SCAN+rVV10": {"on_each_member's_sign": {"agree": 2, "disagree": 0, "too_close_to_tell": 1}, "on_each_pair's_order": {"agree": 3, "disagree": 0}, "mean_difference": -0.0867, "mean_absolute_difference_as_percent_of_the_mean_size": 16.0, "mean_absolute_difference_in_changes_between_members_as_percent_of_their_mean_size": 17.6}}}, {"quantity": "the whole precursor's adsorption energy on the layer with one molecule missing, in eV", "methods_and_checks": ["Plane-wave PAW DFT on slabs in the DFT code. Learned potentials proposed the structures, r²SCAN+rVV10 converged them, and any other method is a single point on those. Energies have no zero-point terms. Each member has the fastest of its searched reactions, by transition-state theory at 250 °C and 10 Pa, so the sort can change along the series. A product can fall back until its by-product leaves, or until a further step uses it up, which is assumed to take a second. An H atom that splits off an arriving molecule on a metal is assumed not to return. The layer is one packing in a small periodic cell, on an ideal slab, and a missing molecule repeats in every cell. A real layer has a range of gaps, and boundaries and dirt, and can spread aside to make room. A co-reactant can also change it, as by hydrolysing a silane's remaining ligands. So these numbers don't say whether a real film grows. No barrier in a layer has been checked against a measurement. Forty cases on layers were searched again, from another seed and with twice the effort. In r²SCAN+rVV10, 76 bound states moved by 0.06 eV on average (5% of the binding), and three were lower by 0.2 to 0.9 eV. 126 reactions' tops moved by 0.15 eV (13% of their mean distance from the gas's level): 12 were lower by 0.2 to 1.3 eV, and 14 higher by 0.2 to 1.0. So the fastest rate at 250 °C moved over a hundredfold on 17 of 75 faces. Both searches share their potentials and their rules for sites, and can miss the same path. These are calculated steps on ideal slabs, and no forecast of whether or where a film grows, even where the methods agree. A rule that we built on such steps called 22 of 50 published cases of selective deposition rightly (44%), where always saying “no selectivity” gets 25."], "members": [{"member": "amorphous HfO₂ with 6.7 OH per nm²", "r²SCAN+rVV10": -1.16, "rev-vdW-DF2": -0.94, "optB88-vdW": -1.34, "HSE06-D3(BJ)": -1.15, "ωB97M-V": -1.38}, {"member": "bare TiN(100)", "r²SCAN+rVV10": -0.96, "rev-vdW-DF2": -0.85, "optB88-vdW": -1.21}, {"member": "bare W(110)", "r²SCAN+rVV10": -1.95, "rev-vdW-DF2": -1.67, "optB88-vdW": -1.59}], "agreement": {"margin": 0.1, "all methods": {"on_each_member's_sign": {"agree": 3, "disagree": 0}, "on_each_pair's_order": {"agree": 2, "disagree": 0, "too_close_to_tell": 1}}, "rev-vdW-DF2 against r²SCAN+rVV10": {"on_each_member's_sign": {"agree": 3, "disagree": 0}, "on_each_pair's_order": {"agree": 2, "disagree": 0, "too_close_to_tell": 1}, "mean_difference": 0.203, "mean_absolute_difference_as_percent_of_the_mean_size": 15.0, "mean_absolute_difference_in_changes_between_members_as_percent_of_their_mean_size": 17.2}, "optB88-vdW against r²SCAN+rVV10": {"on_each_member's_sign": {"agree": 3, "disagree": 0}, "on_each_pair's_order": {"agree": 3, "disagree": 0}, "mean_difference": -0.0233, "mean_absolute_difference_as_percent_of_the_mean_size": 19.4, "mean_absolute_difference_in_changes_between_members_as_percent_of_their_mean_size": 61.6}}}, {"quantity": "the energy of the fastest reaction's top on the layer with one molecule missing, from the reactants, in eV", "methods_and_checks": ["Plane-wave PAW DFT on slabs in the DFT code. Learned potentials proposed the structures, r²SCAN+rVV10 converged them, and any other method is a single point on those. Energies have no zero-point terms. Each member has the fastest of its searched reactions, by transition-state theory at 250 °C and 10 Pa, so the sort can change along the series. A product can fall back until its by-product leaves, or until a further step uses it up, which is assumed to take a second. An H atom that splits off an arriving molecule on a metal is assumed not to return. The layer is one packing in a small periodic cell, on an ideal slab, and a missing molecule repeats in every cell. A real layer has a range of gaps, and boundaries and dirt, and can spread aside to make room. A co-reactant can also change it, as by hydrolysing a silane's remaining ligands. So these numbers don't say whether a real film grows. No barrier in a layer has been checked against a measurement. Forty cases on layers were searched again, from another seed and with twice the effort. In r²SCAN+rVV10, 76 bound states moved by 0.06 eV on average (5% of the binding), and three were lower by 0.2 to 0.9 eV. 126 reactions' tops moved by 0.15 eV (13% of their mean distance from the gas's level): 12 were lower by 0.2 to 1.3 eV, and 14 higher by 0.2 to 1.0. So the fastest rate at 250 °C moved over a hundredfold on 17 of 75 faces. Both searches share their potentials and their rules for sites, and can miss the same path. These are calculated steps on ideal slabs, and no forecast of whether or where a film grows, even where the methods agree. A rule that we built on such steps called 22 of 50 published cases of selective deposition rightly (44%), where always saying “no selectivity” gets 25."], "members": [{"member": "amorphous HfO₂ with 6.7 OH per nm²", "note": "[C₆H₅N]H* + LaCp₃ → [C₆H₅N]La(C₅H₅)₂* + CpH, where the inhibitor's group is in square brackets. Somewhere on its path other bonds changed too, or an inhibitor was pushed up.", "r²SCAN+rVV10": 0.83, "rev-vdW-DF2": 0.99, "optB88-vdW": 0.5, "HSE06-D3(BJ)": 0.91, "ωB97M-V": 0.72}, {"member": "bare TiN(100)", "note": "LaCp₃ → C₁₅H₁₄La* + H*, by C–H scission, with the H going to an inhibitor's N. ", "r²SCAN+rVV10": 0.07, "rev-vdW-DF2": 0.27, "optB88-vdW": -0.12}, {"member": "bare W(110)", "note": "LaCp₃ → C₁₅H₁₄La* + H*, by C–H scission.", "r²SCAN+rVV10": -1.45, "rev-vdW-DF2": -1.2, "optB88-vdW": -1.24}], "agreement": {"margin": 0.1, "all methods": {"on_each_member's_sign": {"agree": 2, "disagree": 1}, "on_each_pair's_order": {"agree": 3, "disagree": 0}}, "rev-vdW-DF2 against r²SCAN+rVV10": {"on_each_member's_sign": {"agree": 2, "disagree": 0, "too_close_to_tell": 1}, "on_each_pair's_order": {"agree": 3, "disagree": 0}, "mean_difference": 0.203, "mean_absolute_difference_as_percent_of_the_mean_size": 26.0, "mean_absolute_difference_in_changes_between_members_as_percent_of_their_mean_size": 3.9}, "optB88-vdW against r²SCAN+rVV10": {"on_each_member's_sign": {"agree": 2, "disagree": 0, "too_close_to_tell": 1}, "on_each_pair's_order": {"agree": 3, "disagree": 0}, "mean_difference": -0.103, "mean_absolute_difference_as_percent_of_the_mean_size": 31.1, "mean_absolute_difference_in_changes_between_members_as_percent_of_their_mean_size": 23.7}}}]}